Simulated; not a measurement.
{"formula": "RaNb5O8", "space_group": "P4/m", "property": "orbital make-up of the electronic states", "method": {"name": "r²SCAN, with Löwdin's projections of the states", "program": "our DFT code", "known_error": "In our tests on 61 crystals, our DFT code and VASP agreed within 0.05 eV on a centre and 1 point on a share nine times in ten, but another choice of orbitals often changes a share by 10 to 60% of itself, and typically moves a centre by 0.1 eV, or by 0.3 for an early metal's d and 0.7 for a metal's p."}, "notes": ["Our DFT code projects the states on free atoms' orbitals, made orthogonal by Löwdin's method, and our own script averages over energy, so counts and shares are approximate.", "A shell's centre is the mean energy of the middle 80% of its filled states, over all its element's atoms, and its marks are the means around their 10% and 90% points. Its count includes its share of the bonds, so a formally empty shell has one too.", "What a shell has below the lowest energy that is counted, as in the 2s bands of N, O and F, is left out, so its count can be short.", "Energies are from the Fermi level, and states are counted down to −12 eV. A shell may have gaps between its marks, so its centre is a mean and needn't be a level. Weight in a distant band can pull a mark far out, and the centre too.", "Densities of states are of both spins, and are converged to about 5%, except beside narrow peaks and in dips. Those at the Fermi level are averaged over about 0.1 eV, so beside a steep edge they take in its tail.", "The rest of the states lies in shells that aren't named, such as most elements' outer s, or in no orbital, as between the atoms. Most metals' empty p shells aren't projected on, so their neighbours' counts and shares take in part of that weight.", "The empty d shell of Ra is projected on for the shares, and not for the counts.", "The d shell of Ra is wide enough to take in part of the neighbours' states, so its weight at the Fermi level can be too high.", "The values leave out spin–orbit coupling.", "The remaining notes are on the crystal's structure and ground state.", "Nearly all the compounds of Ra from which the hull is built are copies of like elements' compounds, so a missing competing phase is likelier than usual."], "structure": {"cell": {"a": 6.664, "c": 4.127}, "sites": [["Ra", "1a", 0, 0, 0], ["Nb", "1c", 0.5, 0.5, 0], ["Nb", "4k", 0.2132, 0.402, 0.5], ["O", "4j", 0.2063, 0.3883, 0], ["O", "4k", 0.0999, 0.6944, 0.5]], "relaxed_in": "r²SCAN", "starting_structure": "a guess, made by putting other elements into another crystal's structure, with its cell estimated from like compounds, by learned potentials and a fit to DFT's volumes"}, "values": {"filled_shells": {"Nb 4d": {"electrons_per_atom": 3.3, "centre_eV": -3.81, "lower_mark_eV": -7.2, "upper_mark_eV": -0.8}, "O 2p": {"electrons_per_atom": 4.9, "centre_eV": -5.5, "lower_mark_eV": -7.2, "upper_mark_eV": -3.7}}, "states_at_the_fermi_level_per_eV_per_atom": 0.14, "mean_states_per_eV_per_atom_in_ranges_from_the_fermi_level": {"−1.5 to 0 eV": 0.25, "−0.3 to 0 eV": 0.11, "0 to 0.3 eV": 0.22, "0 to 1.5 eV": 0.3}, "shares_at_the_fermi_level_percent": {"Nb 4d": 80, "O 2p": 15, "Ra 6d": 1, "the rest": 5}, "states_at_the_fermi_level_per_eV_per_atom_of_its_element": {"Ra 6d": 0.018, "Nb 4d": 0.31, "O 2p": 0.035}}, "ground_state": {"method": "r²SCAN", "program": "our DFT code", "energy_above_hull_meV_per_atom": 0, "magnetic_order": "none"}, "notes_on_the_results": {"notes": ["Within 1.5 eV of the Fermi level the density of states, per eV and atom and averaged over about 0.1 eV, is highest (0.45) at +1.40 eV. Within 1.5 eV of the Fermi level it is lowest (0.11) at −0.25 eV."]}, "run_times": {"this_property": ["Our DFT code, r²SCAN single point with density of states, 2 runs (14 atoms, 324 k-points, 1,600-point k-mesh for the density of states): 31 to 40 s each on 16 vCPUs (Intel Xeon).", "Of these, the runs added for the analysis of the shells (methods run: r²SCAN) used 11 vCPU-minutes.", "Of these, the runs added for the analysis of the Fermi level (methods run: r²SCAN) used 8.3 vCPU-minutes.", "A calculation may also rest on runs that weren't added for it."]}}